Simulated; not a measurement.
{"formula": "Ti9In3C2", "space_group": "P-3m1", "property": "orbital make-up of the electronic states", "method": {"name": "r²SCAN, with Löwdin's projections of the states", "program": "our DFT code", "known_error": "In our tests on 61 crystals, our DFT code and VASP agreed within 0.05 eV on a centre and 1 point on a share nine times in ten, but another choice of orbitals often changes a share by 10 to 60% of itself, and typically moves a centre by 0.1 eV, or by 0.3 for an early metal's d and 0.7 for a metal's p."}, "notes": ["Our DFT code projects the states on free atoms' orbitals, made orthogonal by Löwdin's method, and our own script averages over energy, so counts and shares are approximate.", "A shell's centre is the mean energy of the middle 80% of its filled states, over all its element's atoms, and its marks are the means around their 10% and 90% points. Its count includes its share of the bonds, so a formally empty shell has one too.", "Energies are from the Fermi level, and states are counted down to −17 eV. A shell may have gaps between its marks, so its centre is a mean and needn't be a level. Weight in a distant band can pull a mark far out, and the centre too.", "Densities of states are of both spins, and are converged to about 5%, except beside narrow peaks and in dips. Those at the Fermi level are averaged over about 0.1 eV, so beside a steep edge they take in its tail.", "The rest of the states lies in shells that aren't named, such as most elements' outer s, or in no orbital, as between the atoms. Most metals' empty p shells aren't projected on, so their neighbours' counts and shares take in part of that weight.", "These states are calculated without spin–orbit coupling, which would split In 5p.", "The remaining notes are on the crystal's structure and ground state.", "r²SCAN can give a metal moments that are too large, or that the real one lacks, and can choose the wrong order."], "caution": "The crystal's structure or ground state is in some doubt; see the notes after the results.", "values": {"filled_shells": {"Ti 3d": {"electrons_per_atom": 2.9, "centre_eV": -1.77, "lower_mark_eV": -4.9, "upper_mark_eV": -0.3}, "In 5s": {"electrons_per_atom": 1.2, "centre_eV": -6.5, "lower_mark_eV": -7.4, "upper_mark_eV": -4.1}, "In 5p": {"electrons_per_atom": 2.7, "centre_eV": -2.47, "lower_mark_eV": -4.9, "upper_mark_eV": -1.4}, "C 2p": {"electrons_per_atom": 3.4, "centre_eV": -3.72, "lower_mark_eV": -5.0, "upper_mark_eV": -2.2}}, "states_at_the_fermi_level_per_eV_per_atom": 0.69, "mean_states_per_eV_per_atom_in_ranges_from_the_fermi_level": {"−1.5 to 0 eV": 0.66, "−0.3 to 0 eV": 0.74, "0 to 0.3 eV": 0.62, "0 to 1.5 eV": 0.98}, "shares_at_the_fermi_level_percent": {"Ti 3d": 93, "In 5p": 2, "C 2p": 1, "the rest": 4}, "states_at_the_fermi_level_per_eV_per_atom_of_its_element": {"Ti 3d": 1.0, "In 5s": 0.003, "In 5p": 0.069, "C 2p": 0.036}}, "structure": {"cell": {"a": 5.967, "c": 7.31}, "sites": [["Ti", "3e", 0.5, 0, 0], ["Ti", "6i", 0.1646, 0.8354, 0.3353], ["In", "1a", 0, 0, 0], ["In", "2d", "1/3", "2/3", 0.666], ["C", "2d", "1/3", "2/3", 0.1694]], "relaxed_in": "r²SCAN", "starting_structure": "a guess, made by putting other elements into another crystal's structure, and relaxing or resizing it with learned potentials"}, "ground_state": {"method": "r²SCAN", "program": "our DFT code", "energy_above_hull_meV_per_atom": 19, "magnetic_order": "ferromagnetic", "kind_of_order_is_decided_in_this_method": false}, "notes_on_the_results": {"notes": ["Within 1.5 eV of the Fermi level the density of states, per eV and atom and averaged over about 0.1 eV, is highest (1.34) at +1.15 eV. Within 1.5 eV of the Fermi level it is lowest (0.47) at −0.95 eV.", "The remaining notes are on the crystal's structure and ground state.", "The magnetic order is undecided, since the lowest states are too close to rank with confidence."]}, "run_times": {"this_property": ["Our DFT code, r²SCAN single point with density of states (14 atoms, 245 k-points, 1,521-point k-mesh for the density of states, spin-polarised): 2.5 min on 16 vCPUs (AMD EPYC)."]}}